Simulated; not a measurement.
{"material": "Fm-3m Al(111) on P-1 In₄Sn₃O₁₂(001)", "family": "metals on semiconductors and insulators", "design": {"substrate": "In4Sn3O12", "film": "Al", "fit": 1}, "method": "One abrupt interface between two stoichiometric slabs in vacuum, at 0 K, with the film strained to the substrate. Indices are on the axes of each space group's standard setting. Each crystal was relaxed beforehand in r²SCAN+rVV10 in VASP. The learned potential PET-MAD ranked its faces and endings, and with D3 chose the arrangement, and but for magnetic metals and some other magnets set the film's thinning and inner displacements and each slab's far face, which DFT holds as they are. r²SCAN+rVV10 in our DFT code (PAW, 480 eV, dipole correction) relaxed up to 6 Å on each side of the interface, and the same atoms of each slab alone, for up to three pairs of endings. The values are those of the pair with the highest work of separation less the cost of its two cuts, which is the potential's less what the bare slabs gain in DFT. Band edges are those of the unstrained bulk crystals in HSE06, plus any spin–orbit shift from r²SCAN in VASP, lined up by the atoms' potentials in each slab's middle, and followed to the interface along any field there.", "check_against_measurements": {"summary": "The barriers were compared with published measurements on 249 pairs, whatever face was measured and with a pair's two barriers related by its measured gap, and were 0.45 eV off for electrons and 0.53 for holes (root mean square), with the largest misses on wide gaps. Their differences between two substrates under one metal beat predicting none, though for electrons only narrowly without the gaps of over 5 eV, but those between two metals on one substrate didn't: they were 0.44 eV off against 0.38, though 70% of those measured at 0.2 eV or more had the right sign. The works were compared with those of 62 pairs, mostly from liquid drops on ceramics or glass and then raised by 28% (the median by which the solid metals' calculated surface energies exceed their liquids' measured surface tensions), and were 0.76 J/m² too high on average, most of all on nitrides, SiC and diamond, and their differences were worse than predicting none (1.04 against 0.54 J/m²). The dipole is unchecked. Where two metals' barriers were calculated to differ by 0.65 eV or more, the measured difference was typically a third of that, so a ranking of metals is the calculation's, and may not hold in real contacts. The 25 electron barriers that were calculated at 0.6 eV or less, with 1.5 eV or more for holes, were 0.5 eV too low on average. About a fifth of the library was added after this comparison: most of its magnets, ordered alloys and semimetals, every crystal of over 24 atoms, and those with Pr, Nd or a noble gas. Eleven electron barriers with those metals, seven of them Cr's, were then 0.77 eV off, or 0.43 without Cr on BN, which was 2.2 eV too low. Three more were stopped unfinished.", "properties": {"electron barrier": {"bar": "missed, with an error in a change of substrate of 0.63 eV, against a bar of 0.40 and 1.31 for predicting no change", "least_change_taken_as_resolved": "0.65 eV"}, "hole barrier": {"bar": "missed, with an error in a change of substrate of 0.80 eV, against a bar of 0.40 and 1.71 for predicting no change", "least_change_taken_as_resolved": "0.8 eV"}}, "failed": {"a barrier's change between two metals on one substrate": "an error of 0.44 eV, against a bar of 0.40 and 0.38 for predicting no change", "work of separation": "an error in a change of 1.04 J/m², against a bar of 0.45 and 0.54 for predicting no change"}}, "known_limit": "Against measurements of liquid metals on crystals with a gap, this method's works of separation did worse than predicting no change. They are those of ideal, clean faces, and can be many times the measured ones, above all on diamond, SiC and nitrides.", "warnings": ["Only those faces of In₄Sn₃O₁₂ that have small cells were tried, so it may have one of lower energy.", "In₄Sn₃O₁₂ is an ordered cell, which stands for a crystal whose mixed atoms are usually disordered.", "Nothing tests how far the two crystals would react in time, or whether this interface could be grown. Other faces, endings or oxygen contents can give very different values."], "caution": "Some of these results are doubtful; see the notes after them.", "substrate": {"formula": "In4Sn3O12", "space_group": "P-1", "lattice_lengths_A": [6.178, 6.266, 12.492], "face": "(001)", "cells_in_the_ending": 1, "outer_planes_before_relaxing": "SnO₂, InO at 0.6 Å, O at 1.4 Å, InO at 1.9 Å", "on_the_relaxed_bare_face": "each element's outermost atom lies at a depth of 0.0 Å for O, 0.5 Å for Sn and 1.0 Å for In", "hse06_gap_eV": 2.78, "r2scan_rvv10_gap_without_spin_orbit_coupling_eV": 1.78, "spin_orbit_coupling_included": true, "bare_ionisation_energy_eV": 8.17, "bare_electron_affinity_eV": 5.39}, "film": {"formula": "Al", "space_group": "Fm-3m", "lattice_lengths_A": [3.978, 3.978, 3.978], "face": "(111)", "cells_in_the_ending": 1, "outer_planes_before_relaxing": "Al, Al at 2.3 Å", "note": "The lattice lengths are the unstrained crystal's, and the bare levels the strained film's.", "bare_work_function_eV": 4.11}, "fit": "12 cells of Al(111) on 2 of In₄Sn₃O₁₂(001), with [01-1] along [110], in 76.4 Å² and 224 atoms; the film is strained by −2.5% and −4.7% in the plane and +2.9% along its normal", "values": {"electron_barrier_eV": -0.6, "hole_barrier_eV": 3.38, "work_of_separation_J_per_m2": 2.45, "shortest_distance_across_A": 1.78, "interface_dipole_eV": -0.68}, "standard_errors": {"work_of_separation_J_per_m2": 0.06, "electron_barrier_eV": 0.6, "hole_barrier_eV": 0.6, "interface_dipole_eV": 0.6, "shortest_distance_across_A": 0.01}, "definitions": {"electron_barrier_eV": "The substrate's conduction edge less the Fermi level.", "hole_barrier_eV": "The Fermi level less the substrate's valence edge.", "work_of_separation_J_per_m2": "The energy to part the interface into two relaxed slabs, with the film still strained.", "shortest_distance_across_A": "The shortest distance between an atom of the substrate and one of the film.", "interface_dipole_eV": "How far joining raises the film's levels against the substrate's, from where a common vacuum level puts them.", "standard_errors": "Rough allowances for tied endings, a field in a slab, charge in r²SCAN's bands or a semimetal's gap on the k-mesh. They aren't statistical, and leave out the method's own error."}, "search": ["the learned potential PET-MAD, with D3's dispersion, relaxed 48 placings of 3 pairs of endings, and has a work of separation of 2.67 J/m² for this one", "In₄Sn₃O₁₂ ends, before relaxing and in one cell of its face, in SnO₂, InO at 0.6 Å, O at 1.4 Å, InO at 1.9 Å"], "other_endings": ["in the same DFT with In₄Sn₃O₁₂ ending in InO₂, SnO at 0.7 Å, O at 1.5 Å, InO at 1.9 Å, which ranks 0.01 J/m² behind: electron barrier −0.56 eV, hole barrier 3.34 eV, dipole −0.81 eV and work of separation 2.57 J/m², with a bare ionisation energy of 8.27 eV for In₄Sn₃O₁₂ and Al–O nearest across (its joined cell's furthest atom, of Al, moved 2.03 Å; less sure, for charge in r²SCAN's own bands, a negative barrier, a rearranged joined cell and the start of a reaction or of mixing)", "in the same DFT with In₄Sn₃O₁₂ ending in InO, O at 0.5 Å, SnO at 1.3 Å, InO₂ at 1.9 Å (the cut goes through a plane of InO₂, and leaves it partly filled, with InO), which ranks 0.68 J/m² behind: electron barrier −0.68 eV, hole barrier 3.46 eV, dipole −0.93 eV and work of separation 1.88 J/m², with a bare ionisation energy of 8.51 eV for In₄Sn₃O₁₂ and Al–O nearest across (its joined cell's furthest atom, of O, moved 1.69 Å; less sure, for charge in r²SCAN's own bands, a negative barrier, a rearranged joined cell and the start of a reaction or of mixing)", "another pair of endings ties with the first, in this ranking or in the potential's alone, so its values could have come first"], "bonding": "shortest distance across 1.78 Å (Al–O, the film's atom first); contacts within 1.17 times their covalent radii and 0.7 Å of both atoms' shortest: Al–O 13.1 per nm² at 1.78–1.87 Å, Al–In 2.6 per nm² at 2.82–2.93 Å, Al–Sn 2.6 per nm² at 2.97 Å", "structure": {"cell_A": [[5.167, 6.184, 0.0], [-7.189, 6.184, 0.0], [0.0, 0.0, 51.2]], "symbols": "O O Sn O In O In O O Sn O O In O O Sn In O O O O In Sn O O In O O Sn O O In O In O Sn O O O O Sn O In O In O O Sn O O In O O Sn In O O O O In Sn O O In O O Sn O O In O In O Sn O O O O Sn O In O In O O Sn O O In O O Sn In O O O O In Sn O O In O O Sn O O In O In O Sn O O O O Sn O In O In O O Sn O O In O O Sn In O O O O In Sn O O In O O Sn O O In O In O Sn O O Al Al Al Al Al Al Al Al Al Al Al Al Al Al Al Al Al Al Al Al Al Al Al Al Al Al Al Al Al Al Al Al Al Al Al Al Al Al Al Al Al Al Al Al Al Al Al Al Al Al Al Al Al Al Al Al Al Al Al Al Al Al Al Al Al Al Al Al Al Al Al Al", "substrate_atoms": 152, "positions_from_the_learned_potential_A": [[-4.3, 7.82, 6.97], [-6.97, 6.44, 6.84], [-2.45, 7.24, 7.38], [-2.19, 9.36, 7.57], [2.94, 3.55, 7.88], [2.59, 5.56, 8.18], [-5.6, 6.72, 8.42], [1.41, 2.68, 8.98], [-1.89, 7.4, 9.35], [-0.46, 3.22, 9.51], [-0.2, 5.2, 9.74], [-3.47, 9.8, 10.07], [3.41, 5.78, 10.32], [-4.55, 7.0, 10.51], [0.32, 3.02, 11.4], [-4.8, 8.83, 11.38], [0.4, 5.58, 11.83], [2.31, 4.69, 12.04], [-1.66, 6.21, 12.04], [-5.54, 7.51, 12.94], [-3.33, 9.03, 12.94], [-1.44, 8.13, 13.12], [3.76, 4.86, 13.6], [-0.33, 4.61, 13.65], [-2.72, 6.71, 14.4], [-4.57, 7.95, 14.72], [2.43, 3.97, 14.91], [0.27, 2.34, 15.16], [0.49, 4.35, 15.54], [-5.32, 6.32, 15.98], [-2.43, 11.01, 16.05], [-1.69, 6.97, 16.31], [-3.55, 8.16, 16.62], [-3.77, 10.1, 17.39], [1.24, 4.09, 17.46], [-4.7, 6.85, 17.9], [0.48, 1.33, 18.01], [3.3, 6.0, 18.05], [-2.24, 10.14, 19.0], [-4.58, 8.62, 19.05], [0.6, 3.1, 19.15], [0.83, 5.86, 19.6], [4.83, 6.03, 19.66], [-1.57, 7.97, 20.43], [-3.43, 9.17, 20.74], [3.49, 5.13, 21.01], [1.21, 3.63, 21.08], [1.58, 5.61, 21.52], [-4.37, 7.62, 21.9], [-0.35, 5.98, 22.14], [0.46, 2.0, 22.33], [-2.39, 9.42, 22.65], [2.4, 5.34, 23.4], [-2.7, 11.27, 23.46], [-3.68, 8.0, 23.94], [-1.79, 7.1, 24.12], [1.43, 2.44, 24.12], [-3.43, 9.93, 25.05], [-0.2, 5.25, 25.03], [1.7, 4.37, 25.17], [0.67, 1.11, 25.6], [-4.46, 7.09, 25.82], [0.47, 2.93, 26.53], [-2.36, 10.42, 26.79], [-1.59, 6.41, 26.97], [2.4, 4.85, 27.24], [-3.51, 6.79, 27.61], [-3.31, 8.81, 27.97], [-5.32, 7.3, 28.58], [1.61, 3.23, 28.33], [-0.32, 4.22, 28.79], [-6.51, 6.15, 29.82], [-2.57, 6.5, 29.52], [-2.61, 9.06, 29.97], [2.21, 4.28, 30.16], [0.37, 2.29, 30.88], [1.88, 7.82, 6.97], [-0.79, 6.44, 6.84], [3.73, 7.24, 7.38], [-1.18, 3.17, 7.57], [-3.24, 3.55, 7.88], [-3.58, 5.56, 8.18], [0.57, 6.72, 8.42], [0.4, 8.86, 8.98], [-0.88, 1.22, 9.35], [-1.47, 9.4, 9.51], [-1.21, 11.39, 9.74], [-2.46, 3.62, 10.07], [-2.76, 5.78, 10.32], [1.63, 7.0, 10.51], [-0.69, 9.2, 11.4], [1.38, 8.83, 11.38], [-5.78, 5.58, 11.83], [-3.87, 4.69, 12.04], [4.52, 6.21, 12.04], [0.64, 7.51, 12.94], [-2.32, 2.85, 12.94], [-0.43, 1.95, 13.12], [-2.41, 4.86, 13.6], [-1.34, 10.79, 13.65], [3.46, 6.71, 14.4], [1.61, 7.95, 14.72], [-3.75, 3.97, 14.91], [-0.74, 8.52, 15.16], [-0.52, 10.53, 15.54], [0.86, 6.32, 15.98], [-1.42, 4.83, 16.05], [-0.68, 0.78, 16.31], [2.63, 8.16, 16.62], [-2.76, 3.92, 17.39], [0.23, 10.27, 17.46], [1.47, 6.85, 17.9], [-0.53, 7.51, 18.01], [-2.87, 6.0, 18.05], [-1.23, 3.95, 19.0], [1.6, 8.62, 19.05], [-0.41, 9.29, 19.15], [-5.35, 5.86, 19.6], [-1.34, 6.03, 19.66], [-0.55, 1.79, 20.43], [-2.42, 2.99, 20.74], [-2.69, 5.13, 21.01], [0.2, 9.81, 21.08], [-4.6, 5.61, 21.52], [1.81, 7.62, 21.9], [-6.53, 5.98, 22.14], [-0.55, 8.18, 22.33], [-1.38, 3.24, 22.65], [-3.78, 5.34, 23.4], [-1.69, 5.09, 23.46], [2.5, 8.0, 23.94], [-0.78, 0.92, 24.12], [0.42, 8.62, 24.12], [-2.42, 3.75, 25.06], [-1.22, 11.43, 25.04], [-4.48, 4.37, 25.18], [-0.34, 7.3, 25.6], [1.72, 7.11, 25.84], [-0.54, 9.11, 26.54], [-1.34, 4.24, 26.8], [4.6, 6.42, 27.02], [-3.82, 4.83, 27.27], [2.66, 6.81, 27.63], [-2.31, 2.65, 27.99], [0.85, 7.3, 28.61], [0.58, 9.4, 28.36], [-1.36, 10.38, 28.82], [-0.3, 6.11, 29.88], [3.63, 6.67, 29.58], [-1.56, 2.91, 29.98], [-4.16, 4.12, 30.37], [-0.84, 8.2, 31.12], [-3.44, 6.32, 44.36], [-2.25, 5.28, 41.98], [-3.72, 4.77, 39.62], [-3.46, 6.31, 37.26], [-2.3, 5.29, 34.96], [-3.32, 5.63, 30.87], [0.15, 3.22, 44.36], [1.34, 2.19, 41.98], [-0.13, 1.67, 39.62], [0.13, 3.22, 37.26], [1.32, 2.2, 34.8], [-0.15, 1.57, 32.56], [-4.38, 8.89, 44.36], [-3.19, 7.86, 41.98], [-4.66, 7.34, 39.62], [-4.4, 8.89, 37.26], [-3.18, 7.87, 34.9], [-4.48, 7.29, 32.6], [-1.72, 8.38, 44.36], [-0.53, 7.34, 41.98], [-2.0, 6.83, 39.62], [-1.74, 8.37, 37.26], [-0.52, 7.35, 34.9], [-1.67, 7.22, 32.52], [-0.78, 5.8, 44.36], [0.41, 4.77, 41.98], [-1.07, 4.25, 39.62], [-0.8, 5.8, 37.26], [0.36, 4.73, 34.94], [-1.33, 4.43, 32.62], [1.88, 5.29, 44.36], [3.06, 4.25, 41.98], [1.59, 3.74, 39.62], [1.85, 5.28, 37.26], [3.0, 4.27, 35.04], [1.47, 3.52, 31.63], [-2.65, 10.95, 44.36], [-1.47, 9.92, 41.98], [-2.94, 9.4, 39.62], [-2.68, 10.95, 37.26], [-1.47, 9.9, 34.84], [-3.28, 9.7, 32.73], [0.0, 10.44, 44.36], [1.19, 9.41, 41.98], [-0.28, 8.89, 39.62], [-0.02, 10.43, 37.26], [1.16, 9.43, 34.63], [0.3, 9.43, 31.81], [0.94, 7.86, 44.36], [2.13, 6.83, 41.98], [0.66, 6.31, 39.62], [0.92, 7.86, 37.26], [2.1, 6.81, 34.96], [0.86, 5.98, 32.61], [3.6, 7.35, 44.36], [4.79, 6.31, 41.98], [3.31, 5.8, 39.62], [3.58, 7.34, 37.26], [4.76, 6.27, 34.89], [3.02, 5.71, 30.98], [-6.1, 6.83, 44.36], [-4.91, 5.8, 41.98], [-1.22, 11.46, 39.62], [-6.12, 6.83, 37.26], [-4.93, 5.79, 34.88], [-1.32, 11.48, 32.49], [-2.5, 3.74, 44.36], [-1.32, 2.71, 41.98], [2.38, 8.37, 39.62], [-2.53, 3.74, 37.26], [-1.35, 2.68, 34.87], [2.44, 8.08, 32.6]], "relaxed_positions_A": [[-4.3, 7.82, 6.97], [-6.97, 6.44, 6.84], [-2.45, 7.24, 7.38], [-2.19, 9.36, 7.57], [2.94, 3.55, 7.88], [2.59, 5.56, 8.18], [-5.6, 6.72, 8.42], [1.41, 2.68, 8.98], [-1.89, 7.4, 9.35], [-0.46, 3.22, 9.51], [-0.2, 5.2, 9.74], [-3.47, 9.8, 10.07], [3.41, 5.78, 10.32], [-4.55, 7.0, 10.51], [0.32, 3.02, 11.4], [-4.8, 8.83, 11.38], [0.4, 5.58, 11.83], [2.31, 4.69, 12.04], [-1.66, 6.21, 12.04], [-5.54, 7.51, 12.94], [-3.33, 9.03, 12.94], [-1.44, 8.13, 13.12], [3.76, 4.86, 13.6], [-0.33, 4.61, 13.65], [-2.72, 6.71, 14.4], [-4.57, 7.95, 14.72], [2.43, 3.97, 14.91], [0.27, 2.34, 15.16], [0.49, 4.35, 15.54], [-5.32, 6.32, 15.98], [-2.43, 11.01, 16.05], [-1.69, 6.97, 16.31], [-3.55, 8.16, 16.62], [-3.77, 10.1, 17.39], [1.24, 4.09, 17.46], [-4.7, 6.85, 17.9], [0.48, 1.33, 18.01], [3.3, 6.0, 18.05], [-2.24, 10.14, 19.0], [-4.58, 8.62, 19.05], [0.6, 3.1, 19.15], [0.83, 5.86, 19.6], [4.83, 6.03, 19.66], [-1.57, 7.97, 20.43], [-3.43, 9.17, 20.74], [3.49, 5.13, 21.01], [1.21, 3.63, 21.08], [1.58, 5.61, 21.52], [-4.37, 7.62, 21.9], [-0.35, 5.98, 22.14], [0.46, 2.0, 22.33], [-2.39, 9.42, 22.65], [2.4, 5.34, 23.4], [-2.7, 11.27, 23.46], [-3.68, 8.0, 23.94], [-1.79, 7.1, 24.12], [1.43, 2.44, 24.12], [-3.43, 9.93, 25.04], [-0.2, 5.25, 24.99], [1.69, 4.36, 25.19], [0.67, 1.09, 25.62], [-4.46, 7.07, 25.81], [0.44, 2.91, 26.52], [-2.38, 10.39, 26.82], [-1.62, 6.38, 26.92], [2.35, 4.82, 27.23], [-3.53, 6.78, 27.63], [-3.35, 8.8, 27.96], [-5.37, 7.24, 28.53], [1.58, 3.19, 28.34], [-0.36, 4.19, 28.79], [-6.47, 6.09, 29.89], [-2.56, 6.51, 29.5], [-2.64, 9.05, 30.0], [2.18, 4.28, 30.11], [0.38, 2.3, 30.87], [1.88, 7.82, 6.97], [-0.79, 6.44, 6.84], [3.73, 7.24, 7.38], [-1.18, 3.17, 7.57], [-3.24, 3.55, 7.88], [-3.58, 5.56, 8.18], [0.57, 6.72, 8.42], [0.4, 8.86, 8.98], [-0.88, 1.22, 9.35], [-1.47, 9.4, 9.51], [-1.21, 11.39, 9.74], [-2.46, 3.62, 10.07], [-2.76, 5.78, 10.32], [1.63, 7.0, 10.51], [-0.69, 9.2, 11.4], [1.38, 8.83, 11.38], [-5.78, 5.58, 11.83], [-3.87, 4.69, 12.04], [4.52, 6.21, 12.04], [0.64, 7.51, 12.94], [-2.32, 2.85, 12.94], [-0.43, 1.95, 13.12], [-2.41, 4.86, 13.6], [-1.34, 10.79, 13.65], [3.46, 6.71, 14.4], [1.61, 7.95, 14.72], [-3.75, 3.97, 14.91], [-0.74, 8.52, 15.16], [-0.52, 10.53, 15.54], [0.86, 6.32, 15.98], [-1.42, 4.83, 16.05], [-0.68, 0.78, 16.31], [2.63, 8.16, 16.62], [-2.76, 3.92, 17.39], [0.23, 10.27, 17.46], [1.47, 6.85, 17.9], [-0.53, 7.51, 18.01], [-2.87, 6.0, 18.05], [-1.23, 3.95, 19.0], [1.6, 8.62, 19.05], [-0.41, 9.29, 19.15], [-5.35, 5.86, 19.6], [-1.34, 6.03, 19.66], [-0.55, 1.79, 20.43], [-2.42, 2.99, 20.74], [-2.69, 5.13, 21.01], [0.2, 9.81, 21.08], [-4.6, 5.61, 21.52], [1.81, 7.62, 21.9], [-6.53, 5.98, 22.14], [-0.55, 8.18, 22.33], [-1.38, 3.24, 22.65], [-3.78, 5.34, 23.4], [-1.69, 5.09, 23.46], [2.5, 8.0, 23.94], [-0.78, 0.92, 24.12], [0.42, 8.62, 24.12], [-2.41, 3.75, 25.04], [-1.21, 11.43, 25.0], [-4.49, 4.36, 25.2], [-0.34, 7.28, 25.61], [1.72, 7.1, 25.83], [-0.56, 9.1, 26.52], [-1.38, 4.21, 26.83], [4.56, 6.38, 26.95], [-3.83, 4.81, 27.25], [2.64, 6.78, 27.65], [-2.34, 2.63, 28.0], [0.79, 7.25, 28.58], [0.57, 9.37, 28.35], [-1.37, 10.34, 28.81], [-0.25, 6.05, 29.96], [3.63, 6.62, 29.53], [-1.59, 2.88, 30.03], [-4.12, 4.15, 30.31], [-0.83, 8.24, 31.16], [-3.5, 6.41, 44.54], [-2.31, 5.38, 42.16], [-3.79, 4.86, 39.8], [-3.52, 6.41, 37.44], [-2.31, 5.35, 35.04], [-3.26, 5.63, 30.88], [0.09, 3.32, 44.54], [1.28, 2.29, 42.16], [-0.19, 1.77, 39.8], [0.07, 3.32, 37.44], [1.31, 2.26, 34.86], [-0.11, 1.56, 32.51], [-4.44, 8.99, 44.54], [-3.25, 7.96, 42.16], [-4.72, 7.44, 39.8], [-4.46, 8.98, 37.44], [-3.18, 7.93, 34.98], [-4.43, 7.32, 32.61], [-1.78, 8.47, 44.54], [-0.59, 7.44, 42.16], [-2.06, 6.92, 39.8], [-1.8, 8.47, 37.44], [-0.53, 7.43, 35.03], [-1.63, 7.32, 32.57], [-0.84, 5.9, 44.54], [0.34, 4.86, 42.16], [-1.13, 4.35, 39.8], [-0.87, 5.89, 37.44], [0.34, 4.78, 35.07], [-1.31, 4.48, 32.62], [1.82, 5.38, 44.54], [3.0, 4.35, 42.16], [1.53, 3.83, 39.8], [1.79, 5.38, 37.44], [2.98, 4.33, 35.17], [1.49, 3.53, 31.6], [-2.71, 11.05, 44.54], [-1.53, 10.02, 42.16], [-3.0, 9.5, 39.8], [-2.74, 11.05, 37.44], [-1.47, 9.98, 35.02], [-3.28, 9.79, 32.81], [-0.06, 10.54, 44.54], [1.13, 9.5, 42.16], [-0.34, 8.98, 39.8], [-0.08, 10.53, 37.44], [1.14, 9.53, 34.42], [0.36, 9.46, 31.73], [0.88, 7.96, 44.54], [2.07, 6.93, 42.16], [0.59, 6.41, 39.8], [0.86, 7.95, 37.44], [2.08, 6.88, 35.05], [0.89, 5.95, 32.66], [3.54, 7.44, 44.54], [4.72, 6.41, 42.16], [3.25, 5.89, 39.8], [3.51, 7.44, 37.44], [4.74, 6.34, 34.96], [3.03, 5.69, 30.95], [-6.16, 6.93, 44.54], [-4.97, 5.9, 42.16], [-1.28, 11.56, 39.8], [-6.18, 6.92, 37.44], [-4.92, 5.86, 35.01], [-1.21, 11.47, 32.59], [-2.56, 3.84, 44.54], [-1.38, 2.8, 42.16], [2.32, 8.47, 39.8], [-2.59, 3.83, 37.44], [-1.37, 2.73, 34.94], [2.49, 8.02, 32.58]], "largest_force_eV_per_A": 0.046}, "notes_on_the_results": {"warnings": ["The Fermi level has reached r²SCAN's own conduction band, whose carriers hold it back, so the barriers are less sure. The edges are read just behind the relaxed atoms.", "A negative barrier's size isn't reliable, since the edges were corrected after the charge had settled, and the k-mesh misses the band's extremum. It means that there is little or no barrier, and that the other is about the gap.", "The joined cell has rearranged, moving an atom of Al in Al by 2.1 Å, and another search could end elsewhere.", "The crystals have begun to react or mix, and the values include that. These atoms have lost at least half of their shortest bonds to their own crystal, and are bonded to the other: 2 O of In₄Sn₃O₁₂ (from Sn to Al) and 1 Al of Al (from Al to O)."]}, "run_times": ["structure search with the learned potential PET-MAD and D3 (224 atoms): 1,077 s on 16 vCPUs (AMD EPYC).", "r²SCAN+rVV10 potentials and edges of a bulk crystal in our DFT code (38 atoms): 14 s on 16 vCPUs (AMD EPYC).", "HSE06 band edges of a bulk crystal in our DFT code (38 atoms): 17 s on 60 vCPUs (AMD EPYC).", "r²SCAN+rVV10 relaxation of a slab in our DFT code, 7 runs (72 to 224 atoms): 76 to 465 s each on 16 vCPUs (AMD EPYC).", "r²SCAN+rVV10 single point of a slab in our DFT code, 3 runs (224 atoms): 281 to 345 s each on 60 vCPUs (Intel Xeon).", "r²SCAN+rVV10 single point of a slab in our DFT code, 4 runs (72 to 152 atoms): 14 to 272 s each on 16 vCPUs (AMD EPYC, Intel Xeon)."]}